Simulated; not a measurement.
{"material": "I4/mcm KN₃(100) on Pnma SnS(100)", "family": "junctions of semiconductors and insulators", "design": {"substrate": "SnS", "film": "KN3", "fit": 1}, "method": "One abrupt interface between two stoichiometric slabs in vacuum, at 0 K, with the film strained to the substrate. Indices are on the axes of each space group's standard setting. Each crystal was relaxed beforehand in r²SCAN+rVV10 in VASP. The learned potential PET-MAD ranked its faces and endings, and with D3 chose the arrangement, and but for magnetic metals and some other magnets set the film's thinning and inner displacements and each slab's far face, which DFT holds as they are. r²SCAN+rVV10 in our DFT code (PAW, 480 eV, dipole correction) relaxed up to 6 Å on each side of the interface, and the same atoms of each slab alone, for up to three pairs of endings. The values are those of the pair with the highest work of separation less the cost of its two cuts, which is the potential's less what the bare slabs gain in DFT. Band edges are those of the unstrained bulk crystals in HSE06, plus any spin–orbit shift from r²SCAN in VASP, lined up by the atoms' potentials in each slab's middle, and followed to the interface along any field there.", "check_against_measurements": {"summary": "The valence offsets were compared with published measurements on 103 pairs, whatever face was measured, and the conduction offsets on 40, many of them derived from measured gaps. They were 0.91 and 0.93 eV off (root mean square). Half of the valence offsets were within 0.38 eV, but 19 missed by over 1 eV, and the worst by 3.9 eV. Sorted afterwards, those with a face that is said to be made neutral by a partly filled plane, or with a warning of a field, did no better than predicting no change, and those with a gap of over 6 eV were about 1.2 eV off. The work and the dipole are unchecked. About a fifth of the library was added after this comparison: most of its magnets, ordered alloys and semimetals, every crystal of over 24 atoms, and those with Pr, Nd or a noble gas.", "properties": {"valence offset": {"bar": "missed, with a mean error in a change of 0.92 eV, against a bar of 0.35 and 1.76 for predicting no change", "least_change_taken_as_resolved": "0.95 eV"}, "conduction offset": {"bar": "missed, with a mean error in a change of 0.70 eV, against a bar of 0.35 and 1.42 for predicting no change", "least_change_taken_as_resolved": "0.95 eV"}}}, "warnings": ["Nothing tests how far the two crystals would react in time, or whether this interface could be grown. Other faces, endings or oxygen contents can give very different values."], "caution": "Some of these results are doubtful; see the notes after them.", "substrate": {"formula": "SnS", "space_group": "Pnma", "lattice_lengths_A": [11.164, 3.962, 4.426], "face": "(100)", "cells_in_the_ending": 1, "outer_planes_before_relaxing": "Sn, S at 0.3 Å, S at 2.6 Å, Sn at 2.9 Å", "on_the_relaxed_bare_face": "each element's outermost atom lies at a depth of 0.0 Å for Sn and 0.4 Å for S", "hse06_gap_eV": 1.23, "r2scan_rvv10_gap_without_spin_orbit_coupling_eV": 1.05, "spin_orbit_coupling_included": true, "bare_ionisation_energy_eV": 4.74, "bare_electron_affinity_eV": 3.51}, "film": {"formula": "KN3", "space_group": "I4/mcm", "lattice_lengths_A": [6.058, 6.058, 6.907], "face": "(100)", "cells_in_the_ending": 1, "outer_planes_before_relaxing": "N₂, K₂N₂ at 0.8 Å, N₂ at 1.7 Å", "on_the_relaxed_bare_face": "each element's outermost atom lies at a depth of 0.0 Å for N and 0.8 Å for K", "note": "The lattice lengths are the unstrained crystal's, and the bare levels the strained film's.", "hse06_gap_eV": 5.52, "r2scan_rvv10_gap_without_spin_orbit_coupling_eV": 4.62, "spin_orbit_coupling_included": false, "bare_ionisation_energy_eV": 6.25, "bare_electron_affinity_eV": 0.73}, "fit": "3 cells of KN₃(100) on 7 of SnS(100), with [01-1] along [02-1], in 122.8 Å² and 256 atoms; the film is strained by −0.2% and −2.0% in the plane and +1.7% along its normal", "values": {"valence_offset_eV": -1.73, "conduction_offset_eV": 2.56, "work_of_separation_J_per_m2": 0.24, "shortest_distance_across_A": 2.97, "interface_dipole_eV": -0.22, "alignment": "straddling (type I), with the lower conduction edge in SnS and the higher valence edge in SnS"}, "standard_errors": {}, "definitions": {"valence_offset_eV": "The film's valence edge less the substrate's.", "conduction_offset_eV": "The film's conduction edge less the substrate's.", "work_of_separation_J_per_m2": "The energy to part the interface into two relaxed slabs, with the film still strained.", "shortest_distance_across_A": "The shortest distance between an atom of the substrate and one of the film.", "interface_dipole_eV": "How far joining raises the film's levels against the substrate's, from where a common vacuum level puts them."}, "search": ["the learned potential PET-MAD, with D3's dispersion, relaxed 32 placings, and has a work of separation of 0.26 J/m² for this one", "SnS ends, before relaxing and in one cell of its face, in Sn, S at 0.3 Å, S at 2.6 Å, Sn at 2.9 Å", "KN₃ ends, before relaxing and in one cell of its face, in N₂, K₂N₂ at 0.8 Å, N₂ at 1.7 Å"], "other_endings": [], "bonding": "shortest distance across 2.97 Å (N–Sn, the film's atom first); contacts within 1.17 times their covalent radii and 0.7 Å of both atoms' shortest: K–Sn 2.4 per nm² at 3.78–3.89 Å", "structure": {"cell_A": [[-7.924, 4.426, 0.0], [-3.962, -13.278, 0.0], [0.0, 0.0, 53.76]], "symbols": "Sn S S Sn Sn S S Sn Sn S S Sn Sn S S Sn Sn S S Sn Sn S S Sn Sn S S Sn Sn S S Sn Sn S S Sn Sn S S Sn Sn S S Sn Sn S S Sn Sn S S Sn Sn S S Sn Sn S S Sn Sn S S Sn Sn S S Sn Sn S S Sn Sn S S Sn Sn S S Sn Sn S S Sn Sn S S Sn Sn S S Sn Sn S S Sn Sn S S Sn Sn S S Sn Sn S S Sn Sn S S Sn N N K K N N N N N N K K N N N N N N K K N N N N N N K K N N N N N N K K N N N N N N K K N N N N N N K K N N N N N N K K N N N N N N K K N N N N N N K K N N N N N N K K N N N N N N K K N N N N N N K K N N N N N N K K N N N N N N K K N N N N N N K K N N N N N N K K N N N N N N K K N N N N", "substrate_atoms": 112, "positions_from_the_learned_potential_A": [[-4.96, -4.88, 7.32], [-6.94, -6.62, 7.68], [-4.96, -4.42, 9.88], [-6.94, -7.11, 10.23], [-4.95, -6.08, 12.93], [-6.93, -8.78, 13.27], [-4.95, -6.57, 15.52], [-6.93, -8.3, 15.86], [-4.95, -4.98, 18.51], [-6.93, -6.71, 18.86], [-4.95, -4.5, 21.1], [-6.93, -7.2, 21.45], [-4.91, -6.13, 24.11], [-6.94, -8.8, 24.44], [-4.94, -6.58, 26.69], [-6.95, -8.28, 26.99], [-4.96, -0.46, 7.32], [-6.94, -2.19, 7.68], [-4.96, 0.01, 9.88], [-6.94, -2.69, 10.23], [-4.95, -1.66, 12.93], [-6.93, -4.36, 13.27], [-4.95, -2.14, 15.52], [-6.93, -3.87, 15.86], [-4.95, -0.56, 18.51], [-6.93, -2.28, 18.86], [-4.95, -0.07, 21.1], [-6.93, -2.77, 21.45], [-4.94, -1.72, 24.2], [-6.92, -4.44, 24.45], [-4.91, -2.3, 26.77], [-6.9, -4.04, 27.0], [-8.92, -9.31, 7.32], [-6.94, 2.23, 7.68], [-8.92, -8.84, 9.88], [-6.94, 1.74, 10.23], [-8.91, -10.51, 12.93], [-6.93, 0.07, 13.27], [-4.95, 2.28, 15.52], [-6.93, 0.56, 15.86], [-8.91, -9.41, 18.51], [-6.93, 2.14, 18.86], [-8.91, -8.92, 21.1], [-6.93, 1.66, 21.45], [-4.97, 2.73, 24.16], [-6.91, 0.03, 24.5], [-4.95, 2.32, 26.69], [-6.88, 0.53, 27.15], [-8.92, -0.46, 7.32], [-2.98, -6.62, 7.68], [-8.92, 0.01, 9.88], [-2.98, -7.11, 10.23], [-8.91, -1.66, 12.93], [-2.97, -8.78, 13.27], [-8.91, -2.14, 15.52], [-2.97, -8.3, 15.86], [-8.91, -0.56, 18.51], [-2.97, -6.71, 18.86], [-8.91, -0.07, 21.1], [-2.97, -7.2, 21.45], [-8.86, -1.69, 24.11], [-2.99, -8.86, 24.38], [-8.88, -2.26, 26.65], [-2.94, -8.41, 26.9], [-1.0, -0.46, 7.32], [-2.98, -2.19, 7.68], [-1.0, 0.01, 9.88], [-2.98, -2.69, 10.23], [-0.99, -1.66, 12.93], [-2.97, -4.36, 13.27], [-0.99, -2.14, 15.52], [-2.97, -3.87, 15.86], [-0.99, -0.56, 18.51], [-2.97, -2.28, 18.86], [-0.99, -0.07, 21.1], [-2.97, -2.77, 21.45], [-0.98, -1.74, 24.29], [-2.93, -4.41, 24.43], [-0.96, -2.17, 26.9], [-2.95, -4.09, 27.07], [-4.96, -9.31, 7.32], [-6.94, -11.04, 7.68], [-4.96, -8.84, 9.88], [-6.94, -11.54, 10.23], [-4.95, -10.51, 12.93], [-2.97, 0.07, 13.27], [-4.95, -11.0, 15.52], [-2.97, 0.56, 15.86], [-4.95, -9.41, 18.51], [-6.93, -11.13, 18.86], [-4.95, -8.92, 21.1], [-2.97, 1.66, 21.45], [-4.99, -10.59, 24.14], [-2.97, 0.01, 24.46], [-5.0, -11.01, 26.71], [-3.0, 0.51, 27.05], [-8.92, -4.88, 7.32], [-10.9, -6.62, 7.68], [-8.92, -4.42, 9.88], [-10.91, -7.11, 10.23], [-8.91, -6.08, 12.93], [-10.9, -8.78, 13.27], [-8.91, -6.57, 15.52], [-10.9, -8.3, 15.86], [-8.91, -4.98, 18.51], [-10.9, -6.71, 18.86], [-8.91, -4.5, 21.1], [-10.9, -7.2, 21.45], [-8.91, -6.17, 24.1], [-10.92, -8.8, 24.54], [-8.94, -6.56, 26.66], [-10.93, -8.27, 27.07], [-6.56, -9.75, 46.44], [-5.01, -1.21, 46.44], [-7.1, 0.42, 45.64], [-3.8, 1.16, 45.65], [-1.48, -1.48, 45.72], [-10.08, -9.48, 45.71], [-8.3, -2.05, 44.98], [-5.91, 2.9, 44.98], [-5.27, -0.01, 43.48], [-6.3, -10.94, 43.47], [-8.43, -9.17, 42.69], [-7.77, 3.38, 42.75], [-5.45, 0.79, 42.64], [-6.12, -11.75, 42.64], [-5.63, 1.6, 41.81], [-1.98, 0.72, 41.8], [-6.41, -9.47, 40.49], [-5.16, -1.48, 40.48], [-7.11, 0.43, 39.53], [-3.81, 1.16, 39.65], [-6.78, -8.8, 39.6], [-10.08, -9.54, 39.59], [-1.86, -0.74, 38.7], [-5.75, 3.06, 38.69], [-5.09, 0.12, 37.41], [-6.48, -11.07, 37.4], [-8.43, -9.16, 36.45], [-7.77, 3.38, 36.57], [-5.46, 0.79, 36.52], [-6.12, -11.75, 36.51], [-5.83, 1.47, 35.62], [-1.79, 0.85, 35.61], [-6.6, -9.6, 34.29], [-4.97, -1.36, 34.28], [-7.12, 0.43, 33.38], [-3.81, 1.16, 33.47], [-6.77, -8.8, 33.45], [-10.06, -9.55, 33.46], [-1.71, -0.61, 32.63], [-5.91, 2.92, 32.63], [-5.24, -0.07, 31.17], [-6.32, -10.88, 31.14], [-3.14, -1.74, 30.36], [-7.78, 3.36, 30.5], [-5.54, 0.79, 30.42], [-6.03, -11.76, 30.41], [-5.85, 1.64, 29.67], [-1.8, 0.64, 29.69], [-1.28, -2.37, 46.44], [-3.69, -7.12, 46.44], [-5.78, -5.48, 45.64], [-2.48, -4.74, 45.65], [-8.09, -2.96, 45.72], [-4.8, -2.1, 45.71], [-6.98, -7.95, 44.98], [-4.59, -3.0, 44.98], [-3.95, -5.91, 43.48], [-8.94, 0.86, 43.47], [-3.14, -1.79, 42.69], [-6.45, -2.52, 42.75], [-4.13, -5.11, 42.64], [-8.76, 0.05, 42.64], [-4.31, -4.3, 41.81], [-8.58, -0.75, 41.8], [-1.13, -2.1, 40.49], [-3.84, -7.38, 40.48], [-5.79, -5.48, 39.53], [-2.49, -4.74, 39.65], [-1.5, -1.42, 39.6], [-4.8, -2.16, 39.59], [-8.47, -2.22, 38.7], [-4.43, -2.84, 38.69], [-3.77, -5.79, 37.41], [-1.2, -3.7, 37.4], [-3.15, -1.79, 36.45], [-6.45, -2.53, 36.57], [-4.14, -5.11, 36.52], [-8.76, 0.05, 36.51], [-4.5, -4.43, 35.62], [-8.4, -0.62, 35.61], [-1.33, -2.22, 34.3], [-3.65, -7.25, 34.28], [-5.79, -5.47, 33.34], [-2.5, -4.73, 33.44], [-1.52, -1.41, 33.47], [-4.79, -2.16, 33.44], [-8.29, -2.09, 32.62], [-4.61, -2.95, 32.59], [-3.94, -5.95, 31.06], [-1.09, -3.49, 31.19], [-9.73, -3.26, 30.42], [-6.46, -2.5, 30.43], [-4.17, -5.04, 30.34], [-8.78, 0.05, 30.44], [-4.39, -4.13, 29.63], [-8.55, -0.82, 29.69], [-7.88, -3.85, 46.44], [-10.29, -8.59, 46.44], [-4.46, -11.38, 45.64], [-9.09, -6.22, 45.65], [-6.77, -8.86, 45.72], [-3.48, -8.0, 45.71], [-1.7, -0.58, 44.98], [-3.27, -8.9, 44.98], [-10.55, -7.39, 43.48], [-7.62, -5.04, 43.47], [-9.75, -3.27, 42.69], [-5.13, -8.43, 42.75], [-10.73, -6.58, 42.64], [-7.44, -5.85, 42.64], [-10.92, -5.78, 41.81], [-7.26, -6.65, 41.8], [-7.73, -3.57, 40.49], [-10.45, -8.86, 40.48], [-4.47, -11.38, 39.53], [-9.09, -6.21, 39.65], [-8.1, -2.9, 39.6], [-3.48, -8.06, 39.59], [-7.15, -8.12, 38.7], [-3.11, -8.74, 38.69], [-10.37, -7.26, 37.41], [-7.8, -5.17, 37.4], [-9.75, -3.26, 36.45], [-5.13, -8.43, 36.57], [-10.74, -6.58, 36.52], [-7.44, -5.85, 36.51], [-3.18, -10.33, 35.62], [-7.07, -6.53, 35.61], [-7.93, -3.7, 34.28], [-10.25, -8.75, 34.29], [-4.46, -11.38, 33.38], [-9.08, -6.23, 33.43], [-8.11, -2.89, 33.45], [-3.46, -8.06, 33.45], [-6.95, -8.0, 32.61], [-3.27, -8.86, 32.61], [-10.49, -7.5, 31.21], [-7.64, -4.99, 31.06], [-8.45, -9.23, 30.38], [-5.1, -8.45, 30.4], [-10.71, -6.61, 30.47], [-7.43, -5.92, 30.36], [-10.93, -5.73, 29.74], [-7.21, -6.84, 29.68]], "relaxed_positions_A": [[-4.96, -4.88, 7.32], [-6.94, -6.62, 7.68], [-4.96, -4.42, 9.88], [-6.94, -7.11, 10.23], [-4.95, -6.08, 12.93], [-6.93, -8.78, 13.27], [-4.95, -6.57, 15.52], [-6.93, -8.3, 15.86], [-4.95, -4.98, 18.51], [-6.93, -6.71, 18.86], [-4.95, -4.5, 21.1], [-6.93, -7.2, 21.45], [-4.93, -6.1, 24.06], [-6.93, -8.78, 24.43], [-4.95, -6.55, 26.65], [-6.96, -8.27, 26.97], [-4.96, -0.46, 7.32], [-6.94, -2.19, 7.68], [-4.96, 0.01, 9.88], [-6.94, -2.69, 10.23], [-4.95, -1.66, 12.93], [-6.93, -4.36, 13.27], [-4.95, -2.14, 15.52], [-6.93, -3.87, 15.86], [-4.95, -0.56, 18.51], [-6.93, -2.28, 18.86], [-4.95, -0.07, 21.1], [-6.93, -2.77, 21.45], [-4.95, -1.73, 24.17], [-6.93, -4.42, 24.43], [-4.92, -2.31, 26.75], [-6.91, -4.03, 26.99], [-8.92, -9.31, 7.32], [-6.94, 2.23, 7.68], [-8.92, -8.84, 9.88], [-6.94, 1.74, 10.23], [-8.91, -10.51, 12.93], [-6.93, 0.07, 13.27], [-4.95, 2.28, 15.52], [-6.93, 0.56, 15.86], [-8.91, -9.41, 18.51], [-6.93, 2.14, 18.86], [-8.91, -8.92, 21.1], [-6.93, 1.66, 21.45], [-4.97, 2.76, 24.11], [-6.9, 0.04, 24.48], [-4.94, 2.32, 26.64], [-6.88, 0.52, 27.09], [-8.92, -0.46, 7.32], [-2.98, -6.62, 7.68], [-8.92, 0.01, 9.88], [-2.98, -7.11, 10.23], [-8.91, -1.66, 12.93], [-2.97, -8.78, 13.27], [-8.91, -2.14, 15.52], [-2.97, -8.3, 15.86], [-8.91, -0.56, 18.51], [-2.97, -6.71, 18.86], [-8.91, -0.07, 21.1], [-2.97, -7.2, 21.45], [-8.87, -1.67, 24.06], [-3.0, -8.84, 24.37], [-8.89, -2.24, 26.61], [-2.96, -8.36, 26.89], [-1.0, -0.46, 7.32], [-2.98, -2.19, 7.68], [-1.0, 0.01, 9.88], [-2.98, -2.69, 10.23], [-0.99, -1.66, 12.93], [-2.97, -4.36, 13.27], [-0.99, -2.14, 15.52], [-2.97, -3.87, 15.86], [-0.99, -0.56, 18.51], [-2.97, -2.28, 18.86], [-0.99, -0.07, 21.1], [-2.97, -2.77, 21.45], [-0.99, -1.73, 24.25], [-2.94, -4.38, 24.41], [-0.96, -2.18, 26.86], [-2.94, -4.09, 27.03], [-4.96, -9.31, 7.32], [-6.94, -11.04, 7.68], [-4.96, -8.84, 9.88], [-6.94, -11.54, 10.23], [-4.95, -10.51, 12.93], [-2.97, 0.07, 13.27], [-4.95, -11.0, 15.52], [-2.97, 0.56, 15.86], [-4.95, -9.41, 18.51], [-6.93, -11.13, 18.86], [-4.95, -8.92, 21.1], [-2.97, 1.66, 21.45], [-4.99, -10.58, 24.1], [-2.97, 0.01, 24.45], [-4.99, -11.02, 26.68], [-3.02, 0.53, 27.01], [-8.92, -4.88, 7.32], [-10.9, -6.62, 7.68], [-8.92, -4.42, 9.88], [-10.91, -7.11, 10.23], [-8.91, -6.08, 12.93], [-10.9, -8.78, 13.27], [-8.91, -6.57, 15.52], [-10.9, -8.3, 15.86], [-8.91, -4.98, 18.51], [-10.9, -6.71, 18.86], [-8.91, -4.5, 21.1], [-10.9, -7.2, 21.45], [-8.92, -6.14, 24.06], [-10.92, -8.79, 24.54], [-8.94, -6.55, 26.63], [-10.93, -8.25, 27.08], [-6.56, -9.75, 46.42], [-5.01, -1.22, 46.42], [-7.1, 0.42, 45.62], [-3.8, 1.16, 45.63], [-1.48, -1.48, 45.7], [-10.08, -9.48, 45.7], [-8.3, -2.06, 44.97], [-5.91, 2.9, 44.96], [-5.26, -0.01, 43.46], [-6.3, -10.95, 43.46], [-8.43, -9.17, 42.67], [-7.77, 3.38, 42.74], [-5.45, 0.79, 42.62], [-6.12, -11.75, 42.62], [-5.63, 1.59, 41.79], [-1.98, 0.72, 41.78], [-6.41, -9.48, 40.47], [-5.16, -1.49, 40.46], [-7.11, 0.42, 39.52], [-3.81, 1.16, 39.63], [-6.78, -8.8, 39.58], [-10.08, -9.54, 39.57], [-1.86, -0.75, 38.68], [-5.75, 3.06, 38.68], [-5.09, 0.11, 37.39], [-6.48, -11.07, 37.38], [-8.43, -9.17, 36.43], [-7.77, 3.37, 36.55], [-5.46, 0.79, 36.5], [-6.12, -11.75, 36.49], [-5.82, 1.47, 35.6], [-1.79, 0.85, 35.59], [-6.59, -9.6, 34.29], [-4.98, -1.36, 34.29], [-7.12, 0.42, 33.36], [-3.8, 1.16, 33.46], [-6.77, -8.8, 33.45], [-10.06, -9.55, 33.47], [-1.72, -0.62, 32.62], [-5.91, 2.92, 32.63], [-5.22, -0.07, 31.17], [-6.33, -10.87, 31.16], [-3.14, -1.75, 30.35], [-7.77, 3.35, 30.49], [-5.5, 0.81, 30.43], [-6.04, -11.76, 30.43], [-5.77, 1.68, 29.69], [-1.79, 0.64, 29.71], [-1.27, -2.37, 46.42], [-3.69, -7.12, 46.42], [-5.78, -5.48, 45.62], [-2.48, -4.74, 45.63], [-8.09, -2.96, 45.7], [-4.8, -2.1, 45.7], [-6.98, -7.96, 44.97], [-4.59, -3.0, 44.96], [-3.94, -5.91, 43.46], [-8.94, 0.86, 43.46], [-3.14, -1.79, 42.67], [-6.45, -2.53, 42.74], [-4.13, -5.11, 42.62], [-8.76, 0.05, 42.62], [-4.31, -4.31, 41.79], [-8.58, -0.75, 41.78], [-1.13, -2.1, 40.47], [-3.84, -7.39, 40.46], [-5.79, -5.48, 39.52], [-2.48, -4.74, 39.63], [-1.49, -1.42, 39.58], [-4.8, -2.16, 39.57], [-8.47, -2.22, 38.68], [-4.43, -2.84, 38.68], [-3.77, -5.79, 37.39], [-1.2, -3.7, 37.38], [-3.14, -1.79, 36.43], [-6.45, -2.53, 36.55], [-4.14, -5.11, 36.5], [-8.76, 0.05, 36.49], [-4.5, -4.43, 35.6], [-8.39, -0.63, 35.59], [-1.32, -2.22, 34.29], [-3.66, -7.25, 34.29], [-5.79, -5.47, 33.33], [-2.5, -4.73, 33.44], [-1.52, -1.42, 33.46], [-4.79, -2.16, 33.45], [-8.3, -2.09, 32.62], [-4.6, -2.95, 32.6], [-3.93, -5.96, 31.07], [-1.1, -3.49, 31.18], [-9.74, -3.28, 30.43], [-6.46, -2.48, 30.44], [-4.17, -5.05, 30.36], [-8.8, 0.04, 30.43], [-4.41, -4.14, 29.66], [-8.58, -0.84, 29.7], [-7.88, -3.85, 46.42], [-10.29, -8.59, 46.42], [-4.46, -11.38, 45.62], [-9.08, -6.22, 45.63], [-6.77, -8.86, 45.7], [-3.48, -8.0, 45.7], [-1.7, -0.58, 44.97], [-3.27, -8.9, 44.96], [-10.55, -7.39, 43.46], [-7.62, -5.05, 43.46], [-9.75, -3.27, 42.67], [-5.12, -8.43, 42.74], [-10.73, -6.59, 42.62], [-7.44, -5.85, 42.62], [-10.92, -5.78, 41.79], [-7.26, -6.66, 41.78], [-7.73, -3.58, 40.47], [-10.44, -8.86, 40.46], [-4.46, -11.38, 39.52], [-9.09, -6.22, 39.63], [-8.1, -2.9, 39.58], [-3.48, -8.06, 39.57], [-7.14, -8.12, 38.68], [-3.11, -8.74, 38.68], [-10.37, -7.26, 37.39], [-7.8, -5.17, 37.38], [-9.75, -3.26, 36.43], [-5.13, -8.43, 36.55], [-10.74, -6.59, 36.5], [-7.44, -5.85, 36.49], [-3.18, -10.34, 35.6], [-7.07, -6.53, 35.59], [-7.91, -3.7, 34.29], [-10.26, -8.74, 34.3], [-4.46, -11.38, 33.36], [-9.08, -6.23, 33.44], [-8.11, -2.89, 33.45], [-3.47, -8.06, 33.45], [-6.95, -8.0, 32.61], [-3.28, -8.86, 32.62], [-10.49, -7.5, 31.22], [-7.63, -4.98, 31.1], [-8.44, -9.21, 30.4], [-5.1, -8.45, 30.42], [-10.72, -6.61, 30.47], [-7.42, -5.9, 30.39], [-10.94, -5.73, 29.73], [-7.2, -6.81, 29.69]], "largest_force_eV_per_A": 0.075}, "notes_on_the_results": {"warnings": ["In the joined cell, through much of the slab of KN₃, some distances between neighbours have changed by about 0.3 Å beyond any strain, so it may no longer have the structure that is named."]}, "run_times": ["structure search with the learned potential PET-MAD and D3 (256 atoms): 964 s on 16 vCPUs (AMD EPYC).", "r²SCAN+rVV10 potentials and edges of a bulk crystal in our DFT code, 2 runs (8 atoms): 4 to 8 s each on 16 vCPUs (AMD EPYC, Intel Xeon).", "HSE06 band edges of a bulk crystal in our DFT code, 2 runs (8 atoms): 11 to 20 s each on 16 vCPUs (AMD EPYC, Intel Xeon).", "r²SCAN+rVV10 relaxation of a slab in our DFT code, 3 runs (112 to 256 atoms): 76 to 567 s each on 16 vCPUs (AMD EPYC).", "r²SCAN+rVV10 single point of a slab in our DFT code (256 atoms): 203 s on 60 vCPUs (AMD EPYC).", "r²SCAN+rVV10 single point of a slab in our DFT code, 2 runs (112 to 144 atoms): 67 to 96 s each on 16 vCPUs (AMD EPYC)."]}